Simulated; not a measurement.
{"formula": "MoSe4Br", "space_group": "P-1", "property": "orbital make-up of the electronic states", "method": {"name": "r²SCAN+rVV10, with Löwdin's projections of the states", "program": "our DFT code", "known_error": "In our tests on 61 crystals, our DFT code and VASP agreed within 0.05 eV on a centre and 1 point on a share nine times in ten, but another choice of orbitals often changes a share by 10 to 60% of itself, and typically moves a centre by 0.1 eV, or by 0.3 for an early metal's d and 0.7 for a metal's p."}, "notes": ["Our DFT code projects the states on free atoms' orbitals, made orthogonal by Löwdin's method, and our own script averages over energy, so counts and shares are approximate.", "A shell's centre is the mean energy of the middle 80% of its filled states, over all its element's atoms, and its marks are the means around their 10% and 90% points. Its count includes its share of the bonds, so a formally empty shell has one too.", "Energies are from the valence-band top, and states are counted down to −17 eV. A shell may have gaps between its marks, so its centre is a mean and needn't be a level. Weight in a distant band can pull a mark far out, and the centre too.", "The shares of the highest filled and the lowest empty state are means over any states that are degenerate with them. Those within 0.3 eV can differ, since a flatter band nearby can outweigh that state.", "The rest of the states lies in shells that aren't named, such as most elements' outer s, or in no orbital, as between the atoms. Most metals' empty p shells aren't projected on, so their neighbours' counts and shares take in part of that weight.", "These states are calculated without spin–orbit coupling, which would split Br 4p and Se 4p.", "The remaining notes are on the crystal's structure and ground state.", "The gap in r²SCAN+rVV10 is typically 20 to 30% too narrow, by our tests."], "values": {"filled_shells": {"Mo 4d": {"electrons_per_atom": 5.1, "centre_eV": null, "lower_mark_eV": null, "upper_mark_eV": -0.6}, "Se 4p": {"electrons_per_atom": 4.0, "centre_eV": -3.14, "lower_mark_eV": null, "upper_mark_eV": -0.8}, "Br 4p": {"electrons_per_atom": 5.4, "centre_eV": -1.41, "lower_mark_eV": -3.8, "upper_mark_eV": -0.6}}, "shares_within_0.3_eV_of_the_valence_band_top_percent": {"Se 4p": 56, "Mo 4d": 28, "Br 4p": 14, "the rest": 2}, "shares_within_0.3_eV_of_the_conduction_band_bottom_percent": {"Se 4p": 62, "Mo 4d": 32, "Br 4p": 2, "the rest": 4}, "shares_of_the_highest_filled_state_percent": {"Se 4p": 63, "Mo 4d": 27, "Br 4p": 9, "the rest": 2}, "shares_of_the_lowest_empty_state_percent": {"Se 4p": 69, "Mo 4d": 25, "Br 4p": 2, "the rest": 4}}, "structure": {"cell": {"a": 6.389, "b": 7.322, "c": 7.753, "alpha": 114.04, "beta": 104.48, "gamma": 100.16}, "sites": [["Mo", "2i", 0.2207, 0.0004, 0.499], ["Se", "2i", 0.0252, 0.8459, 0.6791], ["Se", "2i", 0.1255, 0.3289, 0.6955], ["Se", "2i", 0.3912, 0.8995, 0.2034], ["Se", "2i", 0.4614, 0.7554, 0.5397], ["Br", "2i", 0.2554, 0.3815, 0.0811]], "relaxed_in": "r²SCAN+rVV10", "starting_structure": "a guess, made by putting other elements into another crystal's structure, and relaxing or resizing it with learned potentials"}, "ground_state": {"method": "r²SCAN+rVV10", "program": "our DFT code", "energy_above_hull_meV_per_atom": 0, "magnetic_order": "none"}, "notes_on_the_results": {"notes": ["Part of Mo 4d lies far down, among the s bands, which pull its lower mark down to −7.8 eV, and can pull its centre too, which comes out at −2.68 eV, so neither is given as a value.", "Part of Se 4p lies far down, among the s bands, which pull its lower mark down to −6.0 eV, so that isn't given as a value."]}, "run_times": {"this_property": ["Our DFT code, r²SCAN+rVV10 single point with density of states (12 atoms, 80 k-points, 810-point k-mesh for the density of states): 94 s on 16 vCPUs (Intel Xeon)."]}}